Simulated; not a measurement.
{"formula": "LaPt5Sn2", "space_group": "Immm", "property": "orbital make-up of the electronic states", "method": {"name": "r²SCAN, with Löwdin's projections of the states", "program": "our DFT code", "known_error": "In our tests on 61 crystals, our DFT code and VASP agreed within 0.05 eV on a centre and 1 point on a share nine times in ten, but another choice of orbitals often changes a share by 10 to 60% of itself, and typically moves a centre by 0.1 eV, or by 0.3 for an early metal's d and 0.7 for a metal's p."}, "notes": ["Our DFT code projects the states on free atoms' orbitals, made orthogonal by Löwdin's method, and our own script averages over energy, so counts and shares are approximate.", "A shell's centre is the mean energy of the middle 80% of its filled states, over all its element's atoms, and its marks are the means around their 10% and 90% points. Its count includes its share of the bonds, so a formally empty shell has one too.", "Energies are from the Fermi level, and states are counted down to −12 eV, or −17 for La 5d, Sn 5s and Sn 5p. A shell may have gaps between its marks, so its centre is a mean and needn't be a level. Weight in a distant band can pull a mark far out, and the centre too.", "Densities of states are of both spins, and are converged to about 5%, except beside narrow peaks and in dips. Those at the Fermi level are averaged over about 0.1 eV, so beside a steep edge they take in its tail.", "The rest of the states lies in shells that aren't named, such as most elements' outer s, or in no orbital, as between the atoms. Most metals' empty p shells aren't projected on, so their neighbours' counts and shares take in part of that weight.", "The d shell of La is wide enough to take in part of the neighbours' states, so its weight in the filled states and at the Fermi level can be too high.", "The f shell of La is empty in the free atom, so its count is mixed in from other states, and its weight in the filled states and at the Fermi level depends much on the projection.", "These states are calculated without spin–orbit coupling, which would split Pt 5d and Sn 5p."], "structure": {"cell": {"a": 4.07, "b": 7.138, "c": 10.995}, "sites": [["La", "2a", 0, 0, 0], ["Pt", "2d", 0.5, 0, 0.5], ["Pt", "8l", 0, 0.1984, 0.374], ["Sn", "4j", 0.5, 0, 0.2572]], "relaxed_in": "r²SCAN", "starting_structure": "a guess, made by putting other elements into a known structure and scaling its cell"}, "values": {"filled_shells": {"La 5d": {"electrons_per_atom": 2.0, "centre_eV": -2.85, "lower_mark_eV": -6.4, "upper_mark_eV": -0.4}, "La 4f": {"electrons_per_atom": 0.2, "centre_eV": -2.08, "lower_mark_eV": -4.7, "upper_mark_eV": -0.3}, "Pt 5d": {"electrons_per_atom": 9.0, "centre_eV": -3.3, "lower_mark_eV": -5.4, "upper_mark_eV": -1.3}, "Sn 5s": {"electrons_per_atom": 1.4, "centre_eV": -8.25, "lower_mark_eV": -10.0, "upper_mark_eV": -2.4}, "Sn 5p": {"electrons_per_atom": 2.6, "centre_eV": -4.03, "lower_mark_eV": -6.5, "upper_mark_eV": -0.7}}, "states_at_the_fermi_level_per_eV_per_atom": 0.62, "mean_states_per_eV_per_atom_in_ranges_from_the_fermi_level": {"−1.5 to 0 eV": 0.64, "−0.3 to 0 eV": 0.59, "0 to 0.3 eV": 0.55, "0 to 1.5 eV": 0.45}, "shares_at_the_fermi_level_percent": {"Pt 5d": 52, "Sn 5p": 19, "La 5d": 10, "Sn 5s": 2, "La 4f": 2, "the rest": 15}, "states_at_the_fermi_level_per_eV_per_atom_of_its_element": {"La 5d": 0.5, "La 4f": 0.087, "Pt 5d": 0.51, "Sn 5s": 0.054, "Sn 5p": 0.47}}, "ground_state": {"method": "r²SCAN", "program": "our DFT code", "energy_above_hull_meV_per_atom": 149, "magnetic_order": "none"}, "notes_on_the_results": {"notes": ["Within 1.5 eV of the Fermi level the density of states, per eV and atom and averaged over about 0.1 eV, is highest (1.00) at the lower end of that range. Within 1.5 eV of the Fermi level it is lowest (0.38) at +0.65 eV."]}, "run_times": {"this_property": ["Our DFT code, r²SCAN single point with density of states (8 atoms, 10×10×10 k-mesh, 19×19×19 k-mesh for the density of states): 64 s on 16 vCPUs (AMD EPYC)."]}}